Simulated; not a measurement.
{"solid": "NiP2", "about": "A crystal that was tested as a rival to conductors in their atomic layer deposition. It may be unstable, or no solid at these temperatures. It was relaxed from 2 structures of databases, of which the lowest goes on, with no shaking. No other forms were searched, so this needn't be the lowest or the usual one.", "method": "Plane-wave PAW DFT, with no Hubbard U or spin–orbit coupling. rev-vdW-DF2 made the structures, and the other functionals are single points on those. Each energy had a search for lower electronic states, and is extrapolated to no smearing. optB88-vdW is close kin to rev-vdW-DF2, so their agreement shows little, and RPBE has no dispersion, which leaves layered and molecular crystals strained or unbound. Every functional's thermal terms come from rev-vdW-DF2's harmonic phonons (by phonopy), at a fixed volume, with no electronic, magnetic or configurational entropy. Melting, sublimation and other changes of phase are ignored.", "lab_check": "This sort of solid hasn't been checked against measurements here.", "formation_in_eV_an_atom": {"from": "solid Ni and black phosphorus", "static_energy": {"rev-vdW-DF2": -0.428, "r²SCAN+rVV10": -0.447, "optB88-vdW": -0.389, "RPBE": -0.372}, "agreement_on_that": "The methods agree on the sign, and range over 0.08 eV an atom, or 18% of their mean.", "enthalpy_at_298_K": {"rev-vdW-DF2": -0.425, "r²SCAN+rVV10": -0.444, "optB88-vdW": -0.386, "RPBE": -0.369}, "free_energy_at_200_°C": {"rev-vdW-DF2": -0.4, "r²SCAN+rVV10": -0.42, "optB88-vdW": -0.361, "RPBE": -0.345}, "free_energy_at_300_°C": {"rev-vdW-DF2": -0.395, "r²SCAN+rVV10": -0.414, "optB88-vdW": -0.356, "RPBE": -0.339}, "free_energy_at_400_°C": {"rev-vdW-DF2": -0.389, "r²SCAN+rVV10": -0.409, "optB88-vdW": -0.351, "RPBE": -0.334}}, "in_rev-vdW-DF2": {"space_group": "Pa-3 (205)", "volume_in_Å³_an_atom": 13.56, "shortest_distances_in_Å": {"Ni–P": 2.279, "P–P": 2.198}, "structure": {"cell": {"a_Å": 5.459, "b_Å": 5.459, "c_Å": 5.459, "alpha": 90.0, "beta": 90.0, "gamma": 90.0}, "fractional_positions": "Ni 0.0000 0.5000 0.5000; Ni 0.5000 0.5000 0.0000; Ni 0.5000 0.0000 0.5000; Ni 0.0000 0.0000 0.0000; P 0.3838 0.1162 0.8838; P 0.1162 0.8838 0.3838; P 0.8838 0.3838 0.1162; P 0.6162 0.6162 0.6162; P 0.3838 0.3838 0.3838; P 0.1162 0.6162 0.8838; P 0.8838 0.1162 0.6162; P 0.6162 0.8838 0.1162"}, "other_forms": [{"space_group": "C2/c (15)", "higher_by_eV_an_atom": 0.035}], "phonons": {"atoms_in_the_supercell": 48, "highest_in_cm⁻¹_with_no_LO–TO_splitting": 476, "zero_point_energy_in_eV_an_atom": 0.055, "entropy_at_298_K_in_J/K_a_mole_of_formula_units": 59.4}}, "run_times": ["rev-vdW-DF2 relaxation of a crystal, 2 runs (6 to 12 atoms): 7 to 13 s each on 16 vCPUs (AMD EPYC).", "rev-vdW-DF2 single point, with a search for lower electronic states, 2 runs (6 to 12 atoms): 13 to 16 s each on 16 vCPUs (AMD EPYC).", "r²SCAN+rVV10 single point, with a search for lower electronic states (12 atoms): 18 s on 16 vCPUs (AMD EPYC).", "optB88-vdW single point, with a search for lower electronic states (12 atoms): 12 s on 16 vCPUs (AMD EPYC).", "RPBE single point, with a search for lower electronic states (12 atoms): 14 s on 16 vCPUs (AMD EPYC).", "rev-vdW-DF2 forces for phonopy's finite displacements, in the DFT code (48 atoms): 38 s on 16 vCPUs (AMD EPYC)."]}